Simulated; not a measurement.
{"film": "amorphous In–Ga–Zn oxide (In:Ga:Zn = 1:1:4)", "defect": "an added N₂ molecule", "method": "Plane-wave PAW DFT in our DFT code, at the one k-point (¼, ¼, ¼) and at the film's own fixed lattice. r²SCAN found the structures, with the middle of a smooth cutoff at 330 eV in the searches and then at 540 eV. HSE06, DD-PBE0 and HISS are single points at those structures, at 510 eV. DD-PBE0 has 1/ε∞ = 0.272 of exact exchange, by the film's calculated ε∞, and HISS is a double range-separated hybrid. An even number of electrons was relaxed without spin, and then tested for a lower magnetic state in r²SCAN, but not in the hybrids. \"HSE06, relaxed\" is no single point, but has each structure converged again in HSE06. At each charge DFT relaxed starting structures about the site. Where a first round of those gave a form of the wanted sort, with an even number of electrons, a learned potential proposed more. The lowest form of that sort was taken, which needn't be the lowest in the cell. Where hops were searched, it then settled, step by step, into any lower minimum that it reaches with its charge kept, either over less than 0.2 eV or, if that minimum is no hop away, by a way no higher than its lowest hop. The film wasn't annealed about it. Only whole, neutral N₂ was searched. The first starts lay within about 3.5 Å of the chosen O, and were followed wherever they relaxed to. No dispersion correction was added, which would lower a molecule's energy in the film. Its turning and rattling are treated as harmonic vibrations, which is crude in a wide void. A hop moves the defect by over 1.5 Å, or changes which anions are bonded to each other. It keeps its charge all the way, and in r²SCAN has a barrier back of at least 0.15 eV. Ways on which the charge leaves for a band weren't aimed at, and don't count. A hop may only cross the void that it's in, and leaving that can take several times as much, so the lowest doesn't show how mobile it is. It starts beside its cell's widest void, so the barriers to leaving that are probably higher than those between narrower places. A hop's barrier is r²SCAN's highest saddle over the start, with no zero-point energy or correction for images. Where it has several, those within 0.1 eV of that one were tested too, and some lower ones, as where its prefactor is large. Its rate adds the waiting time over any of them that lengthens the wait by a quarter or more in some method. An untested one may still be the slowest. A rate is along that one way, and counts no time in any minimum but the start. A hop's end may fall further. A single hop may be undone, so these aren't the activation energies of diffusion. Rates are from harmonic transition-state theory with quantum modes and no thermal expansion, times Skodje and Truhlar's tunnelling factor for a parabolic barrier. A prefactor is one saddle's rate divided by exp(−barrier/kT), so it includes the zero-point energy, which the barrier leaves out. Every method's rate has r²SCAN's prefactor, in which any other mode within 15 cm⁻¹ of zero counts as 15. A hop is a site's lowest of its sort in r²SCAN, even where the defect would sooner ionise. A site has no value where none of that sort was converged, and may have none where its search suggests a lower one, so those that have one needn't be typical. Nor has it one in a method in which the hop is shallow, with a filled level at its start or a counted saddle over the conduction edge or within 0.3 eV of it. Of a site's hops that end with the same sort of bonds among anions, only the lowest counts, and none does where a lower way was left unjoined. Two sites that lead to one form and hop count once. Each quantity is over the sites that have it in all the methods shown, if there are at least four, and a method that lacks over a fifth of its sites isn't shown. Any groups are by the metals about the defect's anion at the start.", "film's_making": "The film is modelled by 6 cubic, periodic and stoichiometric cells of 156 atoms, with no surface and no hydrogen of their own. A learned potential cooled each from a melt, at 10 K/ps from 1,900 to 700 K, at no pressure. 2 more of this film's cells were dropped for beginning to crystallise. r²SCAN relaxed the cells to zero pressure, though a cube keeps a shear stress of about 1 GPa, and aged them: it put a vacancy (neutral, and +2) or a proton at each O, or a hydride beside each metal atom, relaxed, undid that and relaxed again, and kept any form that was over 0.04 eV lower with no O–O or metal–metal bond. A wider search can still find lower ones. A sputtered or ALD film isn't made so, and its structure may differ.", "known_errors": {"hops": "At 14 sites of seven such defects in two compositions, r²SCAN's search was repeated with about twice the starts and paths. Two, of F and Cl in an O's place, found lower starts and hadn't ended. Of the others' 14 lowest barriers, eight stayed within 0.05 eV, and six fell, by 3 to 23%, so a lower hop is often missed. Converged again in cells four times as large, in r²SCAN at the lower cutoff, 13 barriers moved by 0.06 eV (root mean square; 4% of their mean), and one of them by about 20%. Another, which moves 26 atoms, didn't converge there. At the same structures, 94 r²SCAN barriers, none of them O₂'s, differed in VASP by 0.05 eV (root mean square; 4% of their mean), and the oxide ion's by 9%. Against the RPA at the same structures, 131 barriers of F, Cl, N₂ and the oxide ion differed by 8% in r²SCAN, 4% in HSE06, 5% in DD-PBE0 and 14% in HISS (root mean squares, over their mean of 1.3 eV). These defects' prefactors weren't tested, and nor was the harmonic approximation."}, "lab_check": {"hops": "We know of no measured barrier or rate that is surely this defect's, so these values are unchecked."}, "density_g/cm³": 5.7, "sites": "6 in 6 cells, each an O that was chosen beside its cell's widest void", "sites_at_which_a_hop_was_found,_by_charge": {"0": 6}, "the barrier of the lowest hop found at charge 0 (N₂ moves to another place), in eV": {"sites": 5, "mean": {"r²SCAN": 1.78, "HSE06": 1.79, "DD-PBE0": 1.78, "HISS": 1.76, "HSE06, relaxed": 1.79}, "standard_deviation": {"r²SCAN": 0.64, "HSE06": 0.63, "DD-PBE0": 0.63, "HISS": 0.67, "HSE06, relaxed": 0.63}, "least": {"r²SCAN": 0.91, "HSE06": 0.91, "DD-PBE0": 0.9, "HISS": 0.8, "HSE06, relaxed": 0.91}, "most": {"r²SCAN": 2.55, "HSE06": 2.49, "DD-PBE0": 2.47, "HISS": 2.43, "HSE06, relaxed": 2.5}}, "log10 of the rate per second of the lowest hop found at charge 0 (N₂ moves to another place), at 100 °C": {"sites": 5, "mean": {"r²SCAN": -12.0, "HSE06": -12.1, "DD-PBE0": -11.9, "HISS": -11.7, "HSE06, relaxed": -12.0}, "standard_deviation": {"r²SCAN": 8.5, "HSE06": 8.3, "DD-PBE0": 8.3, "HISS": 8.8, "HSE06, relaxed": 8.3}}, "log10 of the rate per second of the lowest hop found at charge 0 (N₂ moves to another place), at 250 °C": {"sites": 5, "mean": {"r²SCAN": -5.0, "HSE06": -5.0, "DD-PBE0": -5.0, "HISS": -4.8, "HSE06, relaxed": -5.0}, "standard_deviation": {"r²SCAN": 6.0, "HSE06": 5.9, "DD-PBE0": 5.9, "HISS": 6.3, "HSE06, relaxed": 5.9}}, "log10 of the rate per second of the lowest hop found at charge 0 (N₂ moves to another place), at 400 °C": {"sites": 5, "mean": {"r²SCAN": -1.1, "HSE06": -1.2, "DD-PBE0": -1.1, "HISS": -0.9, "HSE06, relaxed": -1.1}, "standard_deviation": {"r²SCAN": 4.6, "HSE06": 4.5, "DD-PBE0": 4.5, "HISS": 4.8, "HSE06, relaxed": 4.5}}}